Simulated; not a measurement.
{"formula": "ZrRuC", "space_group": "P-62m", "property": "Bader charges", "method": {"name": "r²SCAN, with Bader's analysis of the density", "program": "our DFT code", "known_error": "In our tests on over 100 crystals, our DFT code's and VASP's mean charges of an element differed by 0.01 e in the median, and by about 0.3 e at most, in perchlorates, where our DFT code's match a calculation with all the electrons."}, "notes": ["Sites are numbered by element in the order of the structure's list, and are given only where an element's atoms differ by 0.05 e or more.", "A Bader charge is not an oxidation state: in a salt it's usually smaller, and in an alloy it also counts how the atoms share the space.", "Our own script averages the atoms' charges, and gives any maximum of the density on a bond between two like atoms of a non-metal or metalloid to those atoms.", "Electrons between the atoms, as in an electride, count as an atom's unless the density has a maximum there."], "structure": {"cell": {"a": 6.306, "c": 3.302}, "sites": [["Zr", "3f", 0.4124, 0, 0], ["Ru", "3g", 0.761, 0, 0.5], ["C", "1a", 0, 0, 0], ["C", "2d", "1/3", "2/3", 0.5]], "relaxed_in": "r²SCAN", "starting_structure": "a guess, made by putting other elements into a known structure and scaling its cell"}, "values": {"mean_charges_e": {"Zr": 1.78, "Ru": -0.34, "C": -1.44}, "charges_of_unlike_sites_e": {"C1": -1.0, "C2": -1.66}, "mean_basin_volumes_Å3": {"Zr": 11.7, "Ru": 15.0, "C": 11.2}}, "ground_state": {"method": "r²SCAN", "program": "our DFT code", "energy_above_hull_meV_per_atom": 331, "magnetic_order": "none"}, "run_times": {"this_property": ["Our DFT code, r²SCAN single point with Bader charges (9 atoms, 960 k-points): 29 s on 4 vCPUs (AMD EPYC)."]}}